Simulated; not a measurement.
{"formula": "Ba3CdRuO6", "space_group": "R-3c", "property": "magnetic ordering temperature, exchange couplings and magnons", "method": {"name": "r²SCAN fit to collinear orders' energies, with a classical Monte Carlo", "program": "The DFT code and UppASD 6.0.2", "known_error": "On insulators in our tests, it came within a quarter of the measured ordering temperature for 8 of 17, and was mostly too high."}, "notes": ["These values belong to the calculated collinear order, which may well not be the real one, and another order would have others.", "The couplings are from the energies of collinear orders, with the relaxed crystal held. 10 runs were made, in cells of up to 44 atoms. The k-meshes have 24 to 54 points. The order's distortion, which is averaged out of the structure, is left out of these runs too. It lowers the calculated order, so the model can understate that order's stability and its ordering temperature.", "The Curie–Weiss temperature is much rougher than an ordering temperature, and can have the wrong sign where couplings compete.", "With the same couplings, quantum spins S would have mean-field and Curie–Weiss temperatures (S + 1)/S times as large as these classical ones.", "The remaining notes are on the crystal's structure and ground state.", "r²SCAN can choose the wrong magnetic order, or give one to a crystal that really has none."], "caution": "Some of these results are doubtful; see the notes after them.", "values": {"curie_temperature_K": null}, "structure": {"cell": {"a": 10.176, "c": 11.871}, "sites": [["Ba", "18e", 0.3604, 0, 0.25], ["Cd", "6a", 0, 0, 0.25], ["Ru", "6b", 0, 0, 0], ["O", "36f", 0.0168, 0.1663, 0.3958]], "relaxed_in": "r²SCAN", "starting_structure": "a guess, made by putting other elements into another crystal's structure, and relaxing or resizing it with learned potentials"}, "ground_state": {"method": "r²SCAN", "program": "dft", "energy_above_hull_meV_per_atom": 0, "magnetic_order": "ferromagnetic", "kind_of_order_is_decided_in_this_method": false}, "notes_on_the_results": {"notes": ["Those differ slightly, which adds to the error of any difference between the runs, and can by itself fail a check.", "The fit is too poor for any of the figures below to be given as a value. Such a misfit comes from couplings of more than two spins, from orbitals that are filled differently in different orders, or from longer couplings than could be fitted.", "They are fitted to E = −Σ J e·e over pairs of unit vectors, so a positive J favours parallel spins. There are 3 couplings, out to 7.1 Å, which take in those of longer bonds. Of the couplings, 1 is too small to tell from none, and taken as none. The fit misses the energies by 12 meV per spin, where those energies span 69 meV per spin. The spins are Ru 2.0 μB, by the orders' net moments.", "The chief couplings in meV, each with the first atom's number of such neighbours: Ru–Ru +9.0 (6 at 6.20 Å), −6.4 (6 at 7.08 Å).", "All of one atom's couplings add up to: Ru +15.2 meV.", "Cooled in UppASD, the model ends in a spiral with a period of about 10 Å, 16 meV per spin below this order. That gain is 68.3% of the cooled state's energy. In that state the Ru–Ru pairs at 6.20 Å that are parallel in this order have a mean cosine of +0.34, and the Ru–Ru pairs at 7.08 Å that are parallel in this order have a mean cosine of −0.77. The gain is under twice what the fit misses its own energies by, so it doesn't show which state is really lower.", "In a classical Monte Carlo (UppASD) the cooled state orders at 118 K, against 183 K in mean field. That state isn't the collinear order that was calculated. The Curie–Weiss temperature is +59 K for these classical spins.", "The remaining notes are on the crystal's structure and ground state.", "The magnetic order is undecided, since the lowest states are too close to rank with confidence.", "A distortion to a lower symmetry strains the crystal by up to 1.4% and shifts atoms by up to 0.07 Å, which is averaged out in the structure that is given.", "Without a U, the gap in r²SCAN of a compound with moments on an open d shell can be several times too narrow.", "The ground state leaves out spin–orbit coupling, which is strong on Ru, and can change or remove the moments, and with them the order and any gap."]}, "run_times": {"this_property": ["r²SCAN single point, 2 runs (spin-polarised): 48 s (22 atoms, 54 k-points) and 68 s (44 atoms, 3×3×3 k-mesh) on 16 vCPUs (Intel Xeon).", "r²SCAN single point, 7 runs (44 atoms, spin-polarised): from 22 s (3×3×3 k-mesh) to 76 s (30 k-points) on 16 vCPUs (Intel Xeon), summing to 4.8 min.", "r²SCAN single point (22 atoms, 54 k-points, spin-polarised): 51 s on 4 vCPUs (Intel Xeon).", "UppASD, classical Heisenberg Monte Carlo temperature scan with the model's ground state (2 spins and 12 couplings per cell, supercells of some thousands of spins): 2.0 min on 16 vCPUs (AMD EPYC).", "Together these used 2.4 vCPU-hours."]}}